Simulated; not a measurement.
{"material": "I4₁/amd Sn(110) on P6₃/mmc MnTe(10-12)", "family": "metals on semiconductors and insulators", "design": {"substrate": "MnTe", "film": "Sn", "fit": 1}, "method": "One abrupt interface between two stoichiometric slabs in vacuum, at 0 K, with the film strained to the substrate. Indices are on the axes of each space group's standard setting. Each crystal was relaxed beforehand in r²SCAN+rVV10 in VASP. The learned potential PET-MAD ranked its faces and endings, and with D3 chose the arrangement, and but for magnetic metals and some other magnets set the film's thinning and inner displacements and each slab's far face, which DFT holds as they are. r²SCAN+rVV10 in our DFT code (PAW, 480 eV, dipole correction) relaxed up to 6 Å on each side of the interface, and the same atoms of each slab alone, for up to three pairs of endings. The values are those of the pair with the highest work of separation less the cost of its two cuts, which is the potential's less what the bare slabs gain in DFT. Band edges are those of the unstrained bulk crystals in HSE06, plus any spin–orbit shift from r²SCAN in VASP, lined up by the atoms' potentials in each slab's middle, and followed to the interface along any field there.", "check_against_measurements": {"summary": "The barriers were compared with published measurements on 249 pairs, whatever face was measured and with a pair's two barriers related by its measured gap, and were 0.45 eV off for electrons and 0.53 for holes (root mean square), with the largest misses on wide gaps. Their differences between two substrates under one metal beat predicting none, though for electrons only narrowly without the gaps of over 5 eV, but those between two metals on one substrate didn't: they were 0.44 eV off against 0.38, though 70% of those measured at 0.2 eV or more had the right sign. The works were compared with those of 62 pairs, mostly from liquid drops on ceramics or glass and then raised by 28% (the median by which the solid metals' calculated surface energies exceed their liquids' measured surface tensions), and were 0.76 J/m² too high on average, most of all on nitrides, SiC and diamond, and their differences were worse than predicting none (1.04 against 0.54 J/m²). The dipole is unchecked. Where two metals' barriers were calculated to differ by 0.65 eV or more, the measured difference was typically a third of that, so a ranking of metals is the calculation's, and may not hold in real contacts. The 25 electron barriers that were calculated at 0.6 eV or less, with 1.5 eV or more for holes, were 0.5 eV too low on average. About a fifth of the library was added after this comparison: most of its magnets, ordered alloys and semimetals, every crystal of over 24 atoms, and those with Pr, Nd or a noble gas. Eleven electron barriers with those metals, seven of them Cr's, were then 0.77 eV off, or 0.43 without Cr on BN, which was 2.2 eV too low. Three more were stopped unfinished.", "properties": {"electron barrier": {"bar": "missed, with an error in a change of substrate of 0.63 eV, against a bar of 0.40 and 1.31 for predicting no change", "least_change_taken_as_resolved": "0.65 eV"}, "hole barrier": {"bar": "missed, with an error in a change of substrate of 0.80 eV, against a bar of 0.40 and 1.71 for predicting no change", "least_change_taken_as_resolved": "0.8 eV"}}, "failed": {"a barrier's change between two metals on one substrate": "an error of 0.44 eV, against a bar of 0.40 and 0.38 for predicting no change", "work of separation": "an error in a change of 1.04 J/m², against a bar of 0.45 and 0.54 for predicting no change"}}, "known_limit": "Against measurements of liquid metals on crystals with a gap, this method's works of separation did worse than predicting no change. They are those of ideal, clean faces, and can be many times the measured ones, above all on diamond, SiC and nitrides.", "warnings": ["HSE06 can miss a magnet's gap by over 1 eV. It makes those of iron(III)'s and chromium(III)'s oxides too wide, and those of manganese(II)'s compounds too narrow.", "Nothing tests how far the two crystals would react in time, or whether this interface could be grown. Other faces, endings or oxygen contents can give very different values."], "caution": "Some of these results are doubtful; see the notes after them.", "substrate": {"formula": "MnTe", "space_group": "P6_3/mmc", "lattice_lengths_A": [4.113, 4.113, 6.571], "face": "(10-12)", "cells_in_the_ending": 1, "outer_planes_before_relaxing": "Te, Mn₂ at 0.4 Å, Te at 0.8 Å, Te at 2.4 Å", "on_the_relaxed_bare_face": "each element's outermost atom lies at a depth of 0.0 Å for Te and 0.6 Å for Mn", "space_group_note": "The group is that without the spins. The cell was relaxed in a magnetic order of lower symmetry.", "hse06_gap_eV": 1.07, "r2scan_rvv10_gap_without_spin_orbit_coupling_eV": 0.75, "spin_orbit_coupling_included": true, "bare_ionisation_energy_eV": 4.63, "bare_electron_affinity_eV": 3.57}, "film": {"formula": "Sn", "space_group": "I4_1/amd", "lattice_lengths_A": [5.836, 5.836, 3.185], "face": "(110)", "cells_in_the_ending": 1, "outer_planes_before_relaxing": "Sn, Sn at 2.1 Å", "note": "The lattice lengths are the unstrained crystal's, and the bare levels the strained film's.", "bare_work_function_eV": 4.54}, "fit": "6 cells of Sn(110) on 2 of MnTe(10-12), with [1-10] along [1-210], in 79.7 Å² and 116 atoms; the film is strained by +1.4% and −0.4% in the plane and −0.2% along its normal", "values": {"electron_barrier_eV": 0.74, "hole_barrier_eV": 0.32, "work_of_separation_J_per_m2": 0.75, "shortest_distance_across_A": 2.93, "interface_dipole_eV": 0.23}, "standard_errors": {}, "definitions": {"electron_barrier_eV": "The substrate's conduction edge less the Fermi level.", "hole_barrier_eV": "The Fermi level less the substrate's valence edge.", "work_of_separation_J_per_m2": "The energy to part the interface into two relaxed slabs, with the film still strained.", "shortest_distance_across_A": "The shortest distance between an atom of the substrate and one of the film.", "interface_dipole_eV": "How far joining raises the film's levels against the substrate's, from where a common vacuum level puts them."}, "search": ["the learned potential PET-MAD, with D3's dispersion, relaxed 32 placings, and has a work of separation of 0.59 J/m² for this one", "MnTe ends, before relaxing and in one cell of its face, in Te, Mn₂ at 0.4 Å, Te at 0.8 Å, Te at 2.4 Å", "Sn ends, before relaxing and in one cell of its face, in Sn, Sn at 2.1 Å", "the potential has no spin, and was given Mg in place of Mn"], "other_endings": [], "bonding": "shortest distance across 2.93 Å (Sn–Mn, the film's atom first); contacts within 1.17 times their covalent radii and 0.7 Å of both atoms' shortest: Sn–Mn 7.5 per nm² at 2.93–3.24 Å, Sn–Te 2.5 per nm² at 3.13–3.23 Å", "magnetism": ["bulk MnTe is antiferromagnetic, with 4.3 µB on Mn, which came lowest from 6 collinear starts in VASP's r²SCAN before it was relaxed, by 33 meV for each magnetic atom; longer and non-collinear orders weren't tried, and the real crystal's may differ", "in our DFT code's spheres, which differ from VASP's, its magnetic atoms nearest the interface have 4.3 to 4.4 µB on Mn, against 4.3 to 4.4 µB on Mn at the bare face; inside the slab they have 4.4 µB on Mn", "MnTe's cells are counted as magnetic ones, and its slab's moments needn't cancel", "MnTe's spin–orbit shifts are for one arbitrary direction of its spins", "with spins started as in the bulk, the joined cell has 0.3 µB, and its parts 0.0"], "moments_of_the_structures_atoms_bohr_magnetons": [-0.03, 4.4, -4.45, -0.0, 0.01, 4.43, -4.4, -0.01, 0.0, 4.37, -4.37, -0.0, 0.0, 4.36, -4.35, -0.0, 0.0, 4.35, -4.35, -0.0, -0.0, 4.35, -4.35, 0.0, -0.0, 4.35, -4.36, 0.0, 0.0, 4.36, -4.38, -0.0, 0.0, 4.37, -4.37, 0.0, -0.01, 4.38, -4.3, 0.0, -0.03, 4.4, -4.45, -0.0, 0.01, 4.43, -4.41, -0.01, 0.0, 4.37, -4.37, -0.0, 0.0, 4.36, -4.35, -0.0, 0.0, 4.35, -4.35, -0.0, -0.0, 4.35, -4.35, 0.0, 0.0, 4.35, -4.36, 0.0, 0.0, 4.36, -4.37, 0.0, -0.0, 4.37, -4.37, 0.01, -0.02, 4.36, -4.3, -0.0, 0.01, -0.0, -0.0, -0.0, 0.0, 0.0, 0.01, 0.0, 0.01, -0.0, 0.01, 0.01, 0.0, 0.0, 0.0, 0.0, -0.0, 0.05, -0.0, 0.0, 0.01, -0.0, -0.0, 0.01, 0.01, -0.0, 0.01, -0.0, 0.02, -0.04, -0.0, 0.0, -0.01, -0.0, 0.02, -0.05], "structure": {"cell_A": [[8.225, 0.0, 0.0], [0.0, 9.691, 0.0], [0.0, 0.0, 50.4]], "symbols": "Te Mn Mn Te Te Mn Mn Te Te Mn Mn Te Te Mn Mn Te Te Mn Mn Te Te Mn Mn Te Te Mn Mn Te Te Mn Mn Te Te Mn Mn Te Te Mn Mn Te Te Mn Mn Te Te Mn Mn Te Te Mn Mn Te Te Mn Mn Te Te Mn Mn Te Te Mn Mn Te Te Mn Mn Te Te Mn Mn Te Te Mn Mn Te Te Mn Mn Te Sn Sn Sn Sn Sn Sn Sn Sn Sn Sn Sn Sn Sn Sn Sn Sn Sn Sn Sn Sn Sn Sn Sn Sn Sn Sn Sn Sn Sn Sn Sn Sn Sn Sn Sn Sn", "substrate_atoms": 80, "positions_from_the_learned_potential_A": [[2.06, 2.89, 7.4], [2.05, 5.64, 8.21], [0.0, 1.05, 8.04], [2.06, 8.47, 8.17], [4.11, 5.33, 10.09], [0.0, 8.21, 10.37], [2.06, 3.22, 10.35], [0.0, 1.31, 10.91], [2.06, 7.89, 12.6], [2.06, 1.06, 13.0], [0.0, 5.9, 13.0], [2.06, 3.92, 13.4], [4.11, 0.82, 15.01], [0.0, 3.68, 15.41], [2.06, 8.52, 15.41], [0.0, 6.54, 15.82], [2.06, 3.43, 17.43], [2.06, 6.29, 17.83], [0.0, 1.45, 17.83], [2.06, 9.15, 18.23], [4.11, 6.05, 19.84], [0.0, 8.91, 20.24], [2.06, 4.07, 20.24], [0.0, 2.08, 20.65], [2.06, 8.67, 22.26], [2.06, 1.84, 22.66], [0.0, 6.68, 22.66], [2.06, 4.7, 23.06], [4.11, 1.6, 24.67], [0.0, 4.46, 25.07], [2.06, 9.3, 25.07], [0.0, 7.3, 25.57], [2.06, 4.15, 27.18], [2.06, 7.02, 27.65], [0.0, 2.15, 27.6], [2.04, 0.15, 28.16], [4.13, 6.71, 29.77], [8.11, 9.59, 30.19], [2.08, 4.69, 30.03], [0.02, 2.77, 30.55], [6.17, 2.89, 7.4], [6.17, 5.64, 8.21], [4.11, 1.05, 8.04], [6.17, 8.47, 8.17], [0.0, 5.33, 10.09], [4.11, 8.21, 10.37], [6.17, 3.22, 10.35], [4.11, 1.31, 10.91], [6.17, 7.89, 12.6], [6.17, 1.06, 13.0], [4.11, 5.9, 13.0], [6.17, 3.92, 13.4], [8.23, 0.82, 15.01], [4.11, 3.68, 15.41], [6.17, 8.52, 15.41], [4.11, 6.54, 15.82], [6.17, 3.43, 17.43], [6.17, 6.29, 17.83], [4.11, 1.45, 17.83], [6.17, 9.15, 18.23], [8.23, 6.05, 19.84], [4.11, 8.91, 20.24], [6.17, 4.07, 20.24], [4.11, 2.08, 20.65], [6.17, 8.67, 22.26], [6.17, 1.84, 22.66], [4.11, 6.68, 22.66], [6.17, 4.7, 23.06], [8.23, 1.6, 24.67], [4.11, 4.46, 25.07], [6.17, 9.3, 25.07], [4.11, 7.3, 25.56], [6.17, 4.14, 27.18], [6.18, 7.02, 27.66], [4.1, 2.15, 27.6], [6.15, 0.17, 28.06], [0.0, 6.75, 29.86], [4.14, 9.51, 30.21], [6.17, 4.71, 30.01], [4.1, 2.68, 30.59], [7.85, 2.17, 43.0], [1.67, 1.33, 41.01], [7.83, 0.54, 38.89], [1.8, 3.37, 36.89], [8.03, 2.09, 34.93], [1.99, 2.01, 32.89], [3.74, 3.79, 43.0], [5.78, 2.94, 41.01], [3.72, 2.16, 38.89], [5.91, 5.01, 36.81], [3.87, 3.69, 34.87], [6.11, 3.37, 32.91], [7.85, 5.4, 43.0], [1.67, 4.56, 41.01], [7.83, 3.78, 38.89], [1.8, 6.62, 36.83], [8.07, 5.39, 34.77], [2.08, 5.21, 32.96], [3.74, 7.02, 43.0], [5.78, 6.17, 41.01], [3.72, 5.39, 38.89], [5.93, 8.22, 36.81], [3.88, 6.95, 34.69], [6.1, 6.58, 32.77], [7.85, 8.63, 43.0], [1.67, 7.79, 41.01], [7.83, 7.01, 38.89], [1.77, 0.13, 36.8], [8.08, 8.58, 34.58], [2.14, 8.6, 32.66], [3.74, 0.56, 43.0], [5.78, 9.4, 41.01], [3.72, 8.62, 38.89], [5.9, 1.73, 36.88], [4.04, 0.42, 34.7], [6.15, 0.05, 32.65]], "relaxed_positions_A": [[2.06, 2.89, 7.4], [2.05, 5.64, 8.21], [0.0, 1.05, 8.04], [2.06, 8.47, 8.17], [4.11, 5.33, 10.09], [0.0, 8.21, 10.37], [2.06, 3.22, 10.35], [0.0, 1.31, 10.91], [2.06, 7.89, 12.6], [2.06, 1.06, 13.0], [0.0, 5.9, 13.0], [2.06, 3.92, 13.4], [4.11, 0.82, 15.01], [0.0, 3.68, 15.41], [2.06, 8.52, 15.41], [0.0, 6.54, 15.82], [2.06, 3.43, 17.43], [2.06, 6.29, 17.83], [0.0, 1.45, 17.83], [2.06, 9.15, 18.23], [4.11, 6.05, 19.84], [0.0, 8.91, 20.24], [2.06, 4.07, 20.24], [0.0, 2.08, 20.65], [2.06, 8.67, 22.26], [2.06, 1.84, 22.66], [0.0, 6.68, 22.66], [2.06, 4.7, 23.06], [4.11, 1.6, 24.67], [0.0, 4.46, 25.07], [2.06, 9.3, 25.07], [0.0, 7.31, 25.52], [2.06, 4.16, 27.12], [2.04, 7.02, 27.58], [-0.0, 2.17, 27.55], [2.04, 0.17, 28.09], [4.12, 6.76, 29.6], [8.12, 9.65, 30.08], [2.08, 4.78, 29.93], [-0.01, 2.84, 30.37], [6.17, 2.89, 7.4], [6.17, 5.64, 8.21], [4.11, 1.05, 8.04], [6.17, 8.47, 8.17], [0.0, 5.33, 10.09], [4.11, 8.21, 10.37], [6.17, 3.22, 10.35], [4.11, 1.31, 10.91], [6.17, 7.89, 12.6], [6.17, 1.06, 13.0], [4.11, 5.9, 13.0], [6.17, 3.92, 13.4], [8.23, 0.82, 15.01], [4.11, 3.68, 15.41], [6.17, 8.52, 15.41], [4.11, 6.54, 15.82], [6.17, 3.43, 17.43], [6.17, 6.29, 17.83], [4.11, 1.45, 17.83], [6.17, 9.15, 18.23], [8.23, 6.05, 19.84], [4.11, 8.91, 20.24], [6.17, 4.07, 20.24], [4.11, 2.08, 20.65], [6.17, 8.67, 22.26], [6.17, 1.84, 22.66], [4.11, 6.68, 22.66], [6.17, 4.7, 23.06], [8.23, 1.6, 24.67], [4.11, 4.46, 25.07], [6.17, 9.3, 25.07], [4.11, 7.31, 25.51], [6.17, 4.16, 27.12], [6.19, 7.02, 27.59], [4.1, 2.16, 27.57], [6.15, 0.18, 28.01], [0.01, 6.81, 29.68], [4.12, 9.55, 30.12], [6.18, 4.83, 29.9], [4.1, 2.75, 30.43], [7.85, 2.23, 42.91], [1.67, 1.39, 40.92], [7.84, 0.61, 38.8], [1.75, 3.33, 36.81], [8.03, 2.14, 34.84], [1.97, 2.03, 32.78], [3.74, 3.85, 42.91], [5.78, 3.01, 40.92], [3.72, 2.22, 38.8], [5.89, 5.06, 36.75], [3.87, 3.64, 34.82], [6.07, 3.47, 32.75], [7.85, 5.46, 42.91], [1.67, 4.62, 40.92], [7.84, 3.84, 38.8], [1.76, 6.61, 36.76], [8.08, 5.43, 34.69], [2.12, 5.19, 32.83], [3.74, 7.08, 42.91], [5.78, 6.24, 40.92], [3.72, 5.45, 38.8], [5.92, 8.25, 36.77], [3.91, 6.92, 34.64], [6.09, 6.51, 32.67], [7.85, 8.7, 42.91], [1.67, 7.85, 40.92], [7.84, 7.07, 38.8], [1.77, 0.13, 36.76], [8.12, 8.64, 34.46], [2.2, 8.69, 32.5], [3.74, 0.62, 42.91], [5.78, 9.47, 40.92], [3.72, 8.68, 38.8], [5.89, 1.76, 36.79], [4.12, 0.41, 34.57], [6.13, -0.19, 32.36]], "largest_force_eV_per_A": 0.075}, "notes_on_the_results": {"warnings": ["In the joined cell, through much of the slab of Sn, some distances between neighbours have changed by about 0.3 Å beyond any strain, so it may no longer have the structure that is named."]}, "run_times": ["structure search with the learned potential PET-MAD and D3 (116 atoms): 160 s on 16 vCPUs (AMD EPYC).", "r²SCAN+rVV10 potentials and edges of a bulk crystal in our DFT code (4 atoms): 6 s on 16 vCPUs (AMD EPYC).", "HSE06 band edges of a bulk crystal in our DFT code (4 atoms): 14 s on 16 vCPUs (AMD EPYC).", "r²SCAN+rVV10 relaxation of a slab in our DFT code, 3 runs (36 to 116 atoms): 58 to 989 s each on 16 vCPUs (AMD EPYC).", "r²SCAN+rVV10 single point of a slab in our DFT code (116 atoms): 477 s on 60 vCPUs (Intel Xeon).", "r²SCAN+rVV10 single point of a slab in our DFT code, 2 runs (36 to 80 atoms): 41 to 156 s each on 16 vCPUs (AMD EPYC, Intel Xeon)."]}